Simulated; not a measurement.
{"reaction": "Ta(CH3)3Cl2 + SiH2 → Ta(SiH2Cl)(CH3)3Cl", "what": "Insertion in the gas: SiH2 inserts into the Ta–Cl bond.", "about": "One reaction of two uncharged molecules in the gas. The first is a precursor for atomic layer or chemical vapour deposition, a fragment of one or the product of its earlier exchanges, and the other a co-reactant, etchant, by-product or radical that it may meet. Such reactions run where doses overlap, and are only analogues of those on a surface. The reaction was listed by rule, so the same pair may react faster in another way, and its molecules may never have been made. Each is taken as a monomer, though some, such as BH3 and many of Al's, dimerise. Formulas show which atoms are joined, and no multiple bonds.", "method": {"program": "PySCF 2.15.1, in Gaussian basis sets with density fitting. Elements beyond Kr have scalar-relativistic core potentials, and lighter ones no relativity.", "search": "The learned potential OrbMol-v2 searched each molecule's shapes, conformers and spins. It sought the path from random guesses with the bonds half made, and by drawing the free molecules together, and followed each saddle down on both sides. Isomers of one complex are taken to interconvert freely.", "structures": "The lowest few forms of each molecule and the lowest path's saddles were relaxed in ωB97X-D3(BJ), in def2-TZVP with def2-SVP on C and H. So were that path's intermediates, and the reactants' complex and the deepest one where the potential binds them by over 34 kJ/mol, in one whole spin. That functional also gave the harmonic vibrations (by finite differences), the dipoles, the Mayer bond orders and the Hirshfeld charges, whose free atoms are spherical, spin-restricted Hartree–Fock ones.", "energies": "Single points on those structures in def2-TZVPD, with no counterpoise correction. ωB97M-V is the main method, and each molecule has the spin that is lowest in it. Open shells are unrestricted, and so is a singlet saddle, pair's complex or molecule with a partly filled d shell, where ωB97X-D3(BJ) finds that lower. Those states were tested for stability only in that functional, from which the others start. The d⁰ molecules of Cr, Ru and Os were tested too, unless a doubt says otherwise, but are taken as open shells only where all four functionals prefer that by 8 kJ/mol or more, since exact exchange favours it. Other singlet molecules are restricted and untested. r²SCAN has no exact exchange, and usually puts barriers too low. Spin–orbit coupling is left out, but for the levels of free O, OH and halogen atoms, which are from separate first-order PBE0 runs in our DFT code.", "CCSD(T)": "On restricted Hartree–Fock orbitals with a frozen core, in def2-TZVPP, plus MP2's change on going to def2-QZVPP. It isn't extrapolated to a complete basis. Transition metals' outer s and p shells, and the d shells of Ga to Br and In to I, are correlated in these valence bases with no counterpoise correction, which overbinds their saddles and complexes (by up to 26 kJ/mol, or 39%, in a few tests in MP2).", "thermal_terms": "Ideal gases at 1 bar, of rigid rotors with unscaled harmonic vibrations, each in one conformer. The entropy of modes under about 100 cm⁻¹ is damped by Grimme's formula. All the methods share these terms.", "rates": "Transition-state theory from the free reactants over each saddle, with Eckart's tunnelling. That is in series with their meeting, as hard spheres 5 Å across, and with the products' parting, by detailed balance with such a meeting (or for a single product, with its falling apart at kT/h). They're forward rates, in the limit of high pressure, with any complex in a steady state. An error of 10 kJ/mol changes one eightfold at 300 °C. The shared entropies' error can be tenfold too, and isn't in the spread."}, "known_errors": ["Against measurements on small molecules, ωB97M-V missed three of our five marks. Its reaction enthalpies are off by 7 kJ/mol on average (8%) in 27 cases with no transition metal, which passed, and by 20 (24%) in 14 with one, which missed. Its 16 rates of abstraction are off threefold on average, which passed. Its 12 other rates are off twentyfold, and their changes between like cases by 106%, which missed. The worst are its only two of transition metals: Ti(NMe2)4 with NH3 is ten million times too slow, for no known reason, and Fe(CO)4 with H2, which changes spin, 20,000 times too fast. Its 20 activation energies are off by 7 kJ/mol (42%), which missed. In that order CCSD(T), which lacks that Ti case, is off by 6%, 16%, elevenfold, eightfold and 21%. Four more cases have no calculated rate. Nearly all the rates are of silanes and germanes, and none is of Mo, W, Ru, Rh or Ir, nor of an exchange between centres, a silylation, an addition to an oxo or a transfer of O.", "In 47 random cases with a rate, most of them small, a separate search from other random starts gave one over ten times higher in 1 (2%), by 300,000 times, and over ten times lower in 2.", "DFT refines only the potential's lowest saddle for a stage, unless that fails. "], "molecules": {"Ta(CH3)3Cl2": {"spin": "singlet", "reacting_bonds": ["Ta–Cl 2.33 Å, order 1.11"], "charges_e": ["Ta +0.68"], "dipole_D": 0.05, "symmetry_number": 6}, "SiH2": {"spin": "singlet", "dipole_D": 0.27, "symmetry_number": 2}, "Ta(SiH2Cl)(CH3)3Cl": {"spin": "singlet", "reacting_bonds": ["Ta–Si 2.53 Å, order 0.94", "Si–Cl 2.14 Å, order 0.88"], "charges_e": ["Ta +0.53", "Si +0.19"], "dipole_D": 0.25, "symmetry_number": 1}}, "the_parted_bond_in_the_product": "Ta–Cl 2.76 Å, order 0.35", "reaction_enthalpy_at_298_K_kJ_mol": {"ωB97M-V": -147.9, "PW6B95-D3(BJ)": -160.1, "PBE0-D3(BJ)": -166.5, "r²SCAN-D4": -161.9, "CCSD(T)": -147.2, "range": "19.3 kJ/mol, 12% of their mean size", "signs": "agree"}, "of_which_zero_point_kJ_mol": 18.1, "reaction_entropy_at_298_K_J_mol_K": -167.8, "ωB97M-V_reaction_free_energy_at_1_bar_kJ_mol": {"100 °C": -85.8, "200 °C": -69.9, "300 °C": -54.3, "400 °C": -39.0}, "paths": [{"whole_spin": "singlet", "tries": 64, "path": "The lowest found. A lower one may exist.", "stages": [{"no_barrier": "On the potential the free reactants can fall together into the product with no barrier. ωB97X-D3(BJ) single points at 26 places on that approach, from +2 to -199 kJ/mol over those molecules in their lowest spins, show none over 4 kJ/mol, though one between two of them wouldn't show, and that functional and basis tend to bind more than ωB97M-V does."}], "lowest_complexes_found": [{"what": "the reactants' complex", "enthalpy_over_the_free_reactants_at_298_K_kJ_mol": {"ωB97M-V": -70.8, "PW6B95-D3(BJ)": -81.8, "PBE0-D3(BJ)": -83.6, "r²SCAN-D4": -80.4, "range": "12.8 kJ/mol, 16% of their mean size", "signs": "agree"}, "entropy_at_298_K_J_mol_K": -163.3, "parting": ["Ta–Cl 2.55 Å, order 0.55"], "forming": ["Ta–Si 3.18 Å, order 0.23", "Si–Cl 2.27 Å, order 0.70"], "other_bonds_between_the_two": ["Ta–H 1.99 Å, order 0.34"], "charge_on_the_first_reactants_atoms_e": 0.1}]}], "rates": {"no_saddle": "The methods enter only by the reaction's free energy, so their agreement says nothing of the rate's error.", "°C": [100, 200, 300, 400], "log10_rate_constant_cm3_per_molecule_and_s": {"hard spheres": [-9.4, -9.3, -9.3, -9.2]}, "ωB97M-V_log10_chance_per_collision": [0.0, 0.0, 0.0, 0.0], "ωB97M-V_limited_at_300_°C_by": "the reactants' meeting, so this is only a ceiling, and the need to line up can make the real rate far lower"}, "doubts": ["A single product has to lose its energy in collisions, so at a reactor's low pressure the rate can be far lower, or the product may fall apart in another way."], "notes_on_the_results": {"doubts": ["In the product the parted bond is only 0.43 Å longer than it was, so some of it remains, as a bridge or as in a σ complex."]}, "run_times": ["search over shapes, conformers and spins, with the learned potential OrbMol-v2, 3 runs (3 to 18 atoms): 13 to 66 s each on 4 vCPUs (AMD EPYC, Intel Xeon).", "ωB97X-D3(BJ) relaxations and vibrations, and single points in four functionals, in PySCF, 2 runs (15 to 18 atoms): 556 to 2,435 s each on 8 vCPUs (AMD EPYC, Intel Xeon).", "ωB97X-D3(BJ) relaxations and vibrations, and single points in four functionals, in PySCF (3 atoms): 13 s on 4 vCPUs (AMD EPYC).", "search for a reaction's path, with the learned potential OrbMol-v2 (18 atoms): 419 s on 16 vCPUs (AMD EPYC).", "ωB97X-D3(BJ) single points along a path, in PySCF (18 atoms): 380 s on 8 vCPUs (Intel Xeon).", "ωB97X-D3(BJ) relaxation of a complex, its vibrations, and single points in four functionals, in PySCF (18 atoms): 1,159 s on 8 vCPUs (AMD EPYC).", "CCSD(T) in a triple-zeta basis, and MP2 in that and a quadruple-zeta one, in PySCF (15 atoms): 2,307 s on 16 vCPUs (AMD EPYC).", "CCSD(T) in a triple-zeta basis, and MP2 in that and a quadruple-zeta one, in PySCF (3 atoms): 7 s on 4 vCPUs (AMD EPYC).", "CCSD(T) in a triple-zeta basis, and MP2 in that and a quadruple-zeta one, in PySCF (18 atoms): 3,514 s on 32 vCPUs (Intel Xeon)."]}